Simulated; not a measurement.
{"formula": "PdCuSn2", "space_group": "P-3m1", "property": "plasma frequency and Fermi velocity", "method": {"name": "r²SCAN", "program": "The DFT code and BoltzTraP2 26.3.1", "known_error": "In our tests on 28 metals, its plasma frequencies missed the measured ones by 13% in the median and were mostly too high, most of all in the magnets Fe and FeSn, at 1.7 and 2.6 times the measured."}, "notes": ["BoltzTraP2 interpolated the bands from 336 irreducible k-points. The sums over the Fermi surface are at 300 K, without spin–orbit coupling. The plasma frequency is Drude's, unscreened. All electrons are taken to have one mean free path λ, which isn't calculated. Correlations that make electrons heavier are left out."], "structure": {"cell": {"a": 4.096, "c": 5.32}, "sites": [["Pd", "1a", 0, 0, 0], ["Cu", "1b", 0, 0, 0.5], ["Sn", "2d", "1/3", "2/3", 0.2578]], "relaxed_in": "r²SCAN", "starting_structure": "a guess, made by putting other elements into another crystal's structure, and relaxing or resizing it with learned potentials"}, "values": {"plasma_frequency_eV": 7.26, "rms_fermi_velocity_1e5_m_per_s": 11.1, "resistivity_times_mean_free_path_1e-16_ohm_m2": 10.6, "lowest_plasma_frequency_eV": 6.25, "highest_plasma_frequency_eV": 7.71, "resistivity_times_mean_free_path_along_best_axis_1e-16_ohm_m2": 9.69, "resistivity_times_mean_free_path_along_worst_axis_1e-16_ohm_m2": 13.1}, "ground_state": {"method": "r²SCAN", "program": "dft", "energy_above_hull_meV_per_atom": 8, "magnetic_order": "none"}, "notes_on_the_results": {"notes": ["The plasma frequency is 7.71 eV in the ab plane and 6.25 along c, with a root mean square of 7.26. On their own k-mesh, these sums have 0.31 states per eV and atom at the Fermi level.", "The resistivity times λ is 9.69 × 10⁻¹⁶ Ω m² in the ab plane and 13.1 along c, with a harmonic mean of 10.6."]}, "run_times": {"this_property": ["r²SCAN single point with band energies, 3 runs (4 atoms, 800 k-points): from 13 s (bands at 101 k-points) to 17 s (bands at 320 k-points) on 4 vCPUs (AMD EPYC), summing to 45 s.", "BoltzTraP2, band interpolation and Boltzmann transport, 2 runs (4 atoms, 4 bands): 11 s (101 irreducible k-points) and 12 s (336 irreducible k-points) on 4 vCPUs (AMD EPYC).", "Together these used 4.5 vCPU-minutes."]}}